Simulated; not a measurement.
{"material": "I4₁/amd BaCu₂O₂(100) on Ibam SiSe₂(100)", "family": "junctions of semiconductors and insulators", "design": {"substrate": "SiSe2", "film": "BaCu2O2", "fit": 1}, "method": "One abrupt interface between two stoichiometric slabs in vacuum, at 0 K, with the film strained to the substrate. Indices are on the axes of each space group's standard setting. Each crystal was relaxed beforehand in r²SCAN+rVV10 in VASP. The learned potential PET-MAD ranked its faces and endings, and with D3 chose the arrangement, and but for magnetic metals and some other magnets set the film's thinning and inner displacements and each slab's far face, which DFT holds as they are. r²SCAN+rVV10 in our DFT code (PAW, 480 eV, dipole correction) relaxed up to 6 Å on each side of the interface, and the same atoms of each slab alone, for up to three pairs of endings. The values are those of the pair with the highest work of separation less the cost of its two cuts, which is the potential's less what the bare slabs gain in DFT. Band edges are those of the unstrained bulk crystals in HSE06, plus any spin–orbit shift from r²SCAN in VASP, lined up by the atoms' potentials in each slab's middle, and followed to the interface along any field there.", "check_against_measurements": {"summary": "The valence offsets were compared with published measurements on 103 pairs, whatever face was measured, and the conduction offsets on 40, many of them derived from measured gaps. They were 0.91 and 0.93 eV off (root mean square). Half of the valence offsets were within 0.38 eV, but 19 missed by over 1 eV, and the worst by 3.9 eV. Sorted afterwards, those with a face that is said to be made neutral by a partly filled plane, or with a warning of a field, did no better than predicting no change, and those with a gap of over 6 eV were about 1.2 eV off. The work and the dipole are unchecked. About a fifth of the library was added after this comparison: most of its magnets, ordered alloys and semimetals, every crystal of over 24 atoms, and those with Pr, Nd or a noble gas.", "properties": {"valence offset": {"bar": "missed, with a mean error in a change of 0.92 eV, against a bar of 0.35 and 1.76 for predicting no change", "least_change_taken_as_resolved": "0.95 eV"}, "conduction offset": {"bar": "missed, with a mean error in a change of 0.70 eV, against a bar of 0.35 and 1.42 for predicting no change", "least_change_taken_as_resolved": "0.95 eV"}}}, "known_limit": "Our DFT code often warns that a k-mesh, which is shifted off Γ, lacks the crystal's symmetry. For 107 bulk crystals with that warning, the HSE06 gaps were within 0.1 eV of VASP's. Its effect on the slabs is untested.", "warnings": ["Nothing tests how far the two crystals would react in time, or whether this interface could be grown. Other faces, endings or oxygen contents can give very different values."], "caution": "Some of these results are doubtful; see the notes after them.", "substrate": {"formula": "SiSe2", "space_group": "Ibam", "lattice_lengths_A": [6.008, 9.642, 5.851], "face": "(100)", "cells_in_the_ending": 1, "outer_planes_before_relaxing": "Se₂, Si₂ at 1.3 Å, Se₂ at 2.6 Å", "on_the_relaxed_bare_face": "each element's outermost atom lies at a depth of 0.0 Å for Se and 1.3 Å for Si", "hse06_gap_eV": 2.66, "r2scan_rvv10_gap_without_spin_orbit_coupling_eV": 2.04, "spin_orbit_coupling_included": true, "bare_ionisation_energy_eV": 6.21, "bare_electron_affinity_eV": 3.55}, "film": {"formula": "BaCu2O2", "space_group": "I4_1/amd", "lattice_lengths_A": [5.693, 5.693, 10.027], "face": "(100)", "cells_in_the_ending": 1, "outer_planes_before_relaxing": "Cu, Ba₂Cu₂O₄ at 1.4 Å, Cu₂ at 2.8 Å (the cut goes through a plane of Cu₂, and leaves it partly filled, with Cu)", "on_the_relaxed_bare_face": "each element's outermost atom lies at a depth of 0.0 Å for Cu, 0.3 Å for O and 0.4 Å for Ba", "note": "The lattice lengths are the unstrained crystal's, and the bare levels the strained film's.", "hse06_gap_eV": 2.58, "r2scan_rvv10_gap_without_spin_orbit_coupling_eV": 1.58, "spin_orbit_coupling_included": true, "bare_ionisation_energy_eV": 4.47, "bare_electron_affinity_eV": 1.88}, "fit": "1 cell of BaCu₂O₂(100) on 1 of SiSe₂(100), with [010] along [001], in 56.4 Å² and 106 atoms; the film is strained by +2.8% and −3.8% in the plane and +1.6% along its normal", "values": {"valence_offset_eV": 1.59, "conduction_offset_eV": 1.51, "work_of_separation_J_per_m2": 0.31, "shortest_distance_across_A": 2.3, "interface_dipole_eV": -0.15, "alignment": "staggered (type II), with the lower conduction edge in SiSe₂ and the higher valence edge in BaCu₂O₂"}, "standard_errors": {}, "definitions": {"valence_offset_eV": "The film's valence edge less the substrate's.", "conduction_offset_eV": "The film's conduction edge less the substrate's.", "work_of_separation_J_per_m2": "The energy to part the interface into two relaxed slabs, with the film still strained.", "shortest_distance_across_A": "The shortest distance between an atom of the substrate and one of the film.", "interface_dipole_eV": "How far joining raises the film's levels against the substrate's, from where a common vacuum level puts them."}, "search": ["the learned potential PET-MAD, with D3's dispersion, relaxed 32 placings, and has a work of separation of 0.47 J/m² for this one", "SiSe₂ ends, before relaxing and in one cell of its face, in Se₂, Si₂ at 1.3 Å, Se₂ at 2.6 Å", "BaCu₂O₂ ends, before relaxing and in one cell of its face, in Cu, Ba₂Cu₂O₄ at 1.4 Å, Cu₂ at 2.8 Å (the cut goes through a plane of Cu₂, and leaves it partly filled, with Cu)"], "other_endings": [], "bonding": "shortest distance across 2.30 Å (Cu–Se, the film's atom first); contacts within 1.17 times their covalent radii and 0.7 Å of both atoms' shortest: Cu–Se 1.8 per nm² at 2.30 Å, Ba–Se 1.8 per nm² at 3.41 Å", "structure": {"cell_A": [[5.851, 0.0, 0.0], [0.0, 9.642, 0.0], [0.0, 0.0, 51.84]], "symbols": "Se Se Si Si Se Se Se Se Si Si Se Se Se Se Si Si Se Se Se Se Si Si Se Se Se Se Si Si Se Se Se Se Si Si Se Se Cu Ba Ba Cu Cu O O O O Cu Cu Ba Ba Cu Cu O O O O Cu Cu Ba Ba Cu Cu O O O O Cu Cu Ba Ba Cu Cu O O O O Cu Cu Ba Ba Cu Cu O O O O Cu Cu Ba Ba Cu Cu O O O O Cu Cu Ba Ba Cu Cu O O O O Cu", "substrate_atoms": 36, "positions_from_the_learned_potential_A": [[0.01, 3.61, 6.65], [2.93, 6.03, 6.67], [4.4, 4.81, 7.92], [1.47, 4.81, 7.92], [0.01, 6.03, 9.18], [2.94, 3.58, 9.17], [2.92, 8.45, 9.72], [5.85, 1.19, 9.72], [1.46, 0.0, 11.0], [4.39, 9.64, 11.0], [2.93, 1.2, 12.28], [0.0, 8.45, 12.28], [0.0, 3.62, 12.72], [2.93, 6.02, 12.72], [4.39, 4.82, 14.0], [1.46, 4.82, 14.0], [0.0, 6.02, 15.28], [2.93, 3.62, 15.28], [2.93, 8.45, 15.72], [0.0, 1.2, 15.72], [1.46, 0.0, 17.0], [4.39, 0.0, 17.0], [2.93, 1.2, 18.29], [0.0, 8.45, 18.29], [0.0, 3.62, 18.73], [2.93, 6.02, 18.73], [4.39, 4.82, 19.99], [1.46, 4.82, 19.99], [0.0, 6.01, 21.29], [2.93, 3.65, 21.31], [2.96, 8.69, 21.67], [0.03, 1.54, 21.98], [1.49, 0.13, 23.02], [4.42, 0.14, 23.02], [2.95, 1.24, 24.49], [0.03, 8.36, 24.05], [3.03, 0.11, 45.19], [0.11, 7.92, 44.79], [3.04, 5.37, 44.78], [4.51, 1.91, 44.67], [1.53, 1.91, 44.67], [3.03, 7.93, 44.79], [0.06, 5.48, 44.68], [0.09, 0.84, 44.49], [3.02, 2.92, 44.51], [0.1, 4.38, 43.27], [3.03, 8.67, 43.05], [3.03, 2.99, 41.81], [0.1, 0.62, 41.8], [1.57, 6.64, 41.89], [4.48, 6.64, 41.89], [0.11, 3.19, 41.88], [3.03, 0.4, 41.82], [3.03, 5.54, 41.88], [0.1, 7.72, 41.88], [3.03, 8.99, 40.36], [0.1, 4.18, 40.36], [0.11, 7.79, 38.91], [3.03, 5.38, 38.91], [4.49, 1.77, 38.91], [1.57, 1.76, 38.91], [3.03, 7.91, 38.91], [0.11, 5.26, 38.91], [0.1, 0.7, 38.91], [3.03, 2.83, 38.91], [0.1, 4.17, 37.47], [3.03, 9.0, 37.47], [3.03, 2.97, 36.02], [0.1, 0.56, 36.02], [1.57, 6.59, 36.02], [4.49, 6.58, 36.02], [0.1, 3.09, 36.02], [3.03, 0.44, 36.02], [3.03, 5.52, 36.02], [0.1, 7.65, 36.02], [3.03, 8.99, 34.58], [0.1, 4.18, 34.58], [0.11, 7.79, 33.13], [3.03, 5.38, 33.13], [4.49, 1.77, 33.13], [1.57, 1.76, 33.13], [3.03, 7.91, 33.13], [0.11, 5.26, 33.13], [0.1, 0.7, 33.13], [3.03, 2.83, 33.13], [0.08, 4.24, 31.63], [3.02, 8.98, 31.66], [3.07, 3.01, 30.19], [0.14, 0.63, 30.27], [1.53, 6.61, 30.22], [4.45, 6.61, 30.23], [0.01, 3.21, 30.14], [2.99, 0.41, 30.22], [2.99, 5.54, 30.24], [0.06, 7.7, 30.27], [3.01, 8.9, 28.8], [0.16, 4.35, 28.72], [0.02, 7.81, 27.42], [2.91, 5.24, 27.01], [4.52, 1.72, 27.42], [1.62, 1.74, 27.44], [3.04, 7.88, 27.27], [0.4, 5.37, 27.27], [0.15, 0.7, 27.61], [3.07, 2.82, 27.55], [2.99, 9.45, 26.27]], "relaxed_positions_A": [[0.01, 3.61, 6.65], [2.93, 6.03, 6.67], [4.4, 4.81, 7.92], [1.47, 4.81, 7.92], [0.01, 6.03, 9.18], [2.94, 3.58, 9.17], [2.92, 8.45, 9.72], [5.85, 1.19, 9.72], [1.46, 0.0, 11.0], [4.39, 9.64, 11.0], [2.93, 1.2, 12.28], [0.0, 8.45, 12.28], [0.0, 3.62, 12.72], [2.93, 6.02, 12.72], [4.39, 4.82, 14.0], [1.46, 4.82, 14.0], [0.0, 6.02, 15.28], [2.93, 3.62, 15.28], [2.93, 8.45, 15.72], [0.0, 1.2, 15.72], [1.46, 0.0, 17.0], [4.39, 0.0, 17.0], [2.93, 1.2, 18.29], [0.0, 8.45, 18.29], [0.0, 3.62, 18.73], [2.93, 6.02, 18.73], [4.39, 4.83, 20.01], [1.46, 4.82, 20.01], [0.0, 6.03, 21.28], [2.93, 3.65, 21.31], [2.97, 8.67, 21.72], [0.04, 1.5, 21.92], [1.51, 0.17, 23.06], [4.43, 0.17, 23.05], [2.97, 1.28, 24.52], [0.04, 8.43, 24.12], [3.01, 0.09, 45.17], [0.1, 7.9, 44.77], [3.03, 5.35, 44.76], [4.5, 1.89, 44.65], [1.52, 1.89, 44.65], [3.02, 7.91, 44.77], [0.05, 5.46, 44.66], [0.08, 0.82, 44.47], [3.01, 2.9, 44.49], [0.08, 4.36, 43.25], [3.02, 8.64, 43.03], [3.02, 2.96, 41.79], [0.09, 0.6, 41.78], [1.56, 6.61, 41.87], [4.47, 6.62, 41.87], [0.1, 3.17, 41.85], [3.02, 0.38, 41.8], [3.02, 5.51, 41.86], [0.09, 7.7, 41.86], [3.02, 8.97, 40.34], [0.09, 4.15, 40.34], [0.09, 7.77, 38.89], [3.02, 5.36, 38.89], [4.48, 1.75, 38.89], [1.56, 1.74, 38.89], [3.02, 7.89, 38.89], [0.09, 5.24, 38.89], [0.09, 0.68, 38.89], [3.02, 2.81, 38.89], [0.09, 4.15, 37.45], [3.02, 8.98, 37.45], [3.02, 2.95, 36.0], [0.09, 0.54, 36.0], [1.56, 6.57, 36.0], [4.48, 6.56, 36.0], [0.09, 3.07, 36.0], [3.02, 0.42, 36.0], [3.02, 5.5, 36.0], [0.09, 7.63, 36.0], [3.02, 8.97, 34.56], [0.09, 4.15, 34.55], [0.09, 7.77, 33.11], [3.02, 5.36, 33.11], [4.48, 1.75, 33.11], [1.56, 1.74, 33.11], [3.02, 7.89, 33.11], [0.09, 5.24, 33.11], [0.09, 0.68, 33.11], [3.02, 2.81, 33.11], [0.07, 4.22, 31.61], [3.02, 8.97, 31.66], [3.03, 2.98, 30.21], [0.11, 0.61, 30.29], [1.54, 6.59, 30.19], [4.45, 6.59, 30.19], [0.02, 3.17, 30.13], [3.01, 0.39, 30.19], [3.0, 5.51, 30.11], [0.07, 7.67, 30.27], [3.0, 8.85, 28.81], [0.14, 4.3, 28.69], [0.03, 7.79, 27.47], [2.93, 5.25, 27.14], [4.52, 1.72, 27.38], [1.59, 1.74, 27.39], [3.01, 7.89, 27.24], [0.35, 5.36, 27.26], [0.14, 0.7, 27.55], [3.07, 2.79, 27.49], [2.99, 9.5, 26.33]], "largest_force_eV_per_A": 0.018}, "notes_on_the_results": {"warnings": ["BaCu₂O₂'s bare levels, and so the dipole, are those of its partly filled plane, and may be far from a real surface's. So may the line-up, where the crystals hardly bond.", "Alone, the slab of BaCu₂O₂ has rearranged, moving an atom of Cu by 1.3 Å. Its bare levels are that slab's, and the work is measured against it."]}, "run_times": ["structure search with the learned potential PET-MAD and D3 (106 atoms): 337 s on 16 vCPUs (AMD EPYC).", "r²SCAN+rVV10 potentials and edges of a bulk crystal in our DFT code, 2 runs (6 to 10 atoms): 6 s each on 16 vCPUs (AMD EPYC).", "HSE06 band edges of a bulk crystal in our DFT code, 2 runs (6 to 10 atoms): 7 to 11 s each on 16 vCPUs (AMD EPYC).", "r²SCAN+rVV10 relaxation of a slab in our DFT code, 3 runs (36 to 106 atoms): 55 to 604 s each on 16 vCPUs (Intel Xeon).", "r²SCAN+rVV10 single point of a slab in our DFT code, 3 runs (36 to 106 atoms): 23 to 143 s each on 16 vCPUs (AMD EPYC, Intel Xeon)."]}